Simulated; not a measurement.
{"series": "Diffusion of Li along interfaces of Ir (fcc)", "what_changes": "the liner or cap", "about": "These values are gathered from the members' own records, and the series may have further members that aren't given here. A pair of members is compared in the methods that have both. The methods disagree on it if two put it in opposite orders, each by more than any stated margin, and it's otherwise too close to tell if one is within that margin. Signs are counted likewise. A percentage is null where the mean size is within the margin. Agreement between methods doesn't show that they're right.", "quantities": [{"quantity": "activation energy in the easiest direction, in eV", "methods_and_checks": ["r²SCAN forms and saddles in the DFT code, from a learned potential's search, with the other methods as single points on those structures, scaled to their own lattices. They're at 0 K, with one defect in a small periodic cell. Each activation energy counts from the lowest state in its own cell, so an interface that binds the mover can have a higher one than the crystal and still carry more. H, B, C, N and O were made to travel only as interstitials. Guests weren't tried inside the liner or cap. This sort missed its lab check, of activation energies along wires' interfaces. Differences between liners or caps were off by 0.39 eV, or 128% of their measured size. Real liners and caps are often amorphous, and ours are crystals."], "members": [{"member": "coincidence interface of Ir(111) with O-terminated α-quartz SiO2(0001)", "note": "For Li in place of Ir, with one Ir vacancy, at the interface: in its lowest form the two sides have sheared by 0.4 Å, which one defect couldn't do to a wide interface, so its energy depends on the cell's coverage. For Li in place of Ir, with one Ir vacancy, at the interface: the host can rebuild around it into a structure that is 0.17 eV lower in r²SCAN, at the relaxations' settings. That was set aside, so its forms here are only metastable, and a route through rebuilt ones might have a lower top. For Li as an interstitial, or on a site beside an interstitial Ir atom, at the interface: the host can rebuild around it into a structure that is 0.79 eV lower in r²SCAN, at the relaxations' settings. That was set aside, so its forms here are only metastable, and a route through rebuilt ones might have a lower top. For Li as an interstitial, or on a site beside an interstitial Ir atom, at the interface: it probably lies lower just beyond the searched zone, so it may not stay at the interface.", "r²SCAN": 0.96, "PBEsol": 0.89, "RPBE": 1.0}, {"member": "coincidence interface of Ir(111) with Ti-terminated TiN(111)", "note": "For Li in place of Ir, with one Ir vacancy, at the interface: the host can rebuild around it into a structure that is 0.96 eV lower in r²SCAN, at the relaxations' settings. That was set aside, so its forms here are only metastable, and a route through rebuilt ones might have a lower top.", "r²SCAN": 3.87, "PBEsol": 4.17, "RPBE": 3.61}], "agreement": {"margin": 0.05, "all methods": {"on_each_member's_sign": {"agree": 2, "disagree": 0}, "on_each_pair's_order": {"agree": 1, "disagree": 0}}, "PBEsol against r²SCAN": {"on_each_member's_sign": {"agree": 2, "disagree": 0}, "on_each_pair's_order": {"agree": 1, "disagree": 0}, "mean_difference": 0.115, "mean_absolute_difference_as_percent_of_the_mean_size": 7.7, "mean_absolute_difference_in_changes_between_members_as_percent_of_their_mean_size": 12.7}, "RPBE against r²SCAN": {"on_each_member's_sign": {"agree": 2, "disagree": 0}, "on_each_pair's_order": {"agree": 1, "disagree": 0}, "mean_difference": -0.11, "mean_absolute_difference_as_percent_of_the_mean_size": 6.2, "mean_absolute_difference_in_changes_between_members_as_percent_of_their_mean_size": 10.3}}}, {"quantity": "segregation energy of the lowest state, in eV (negative where it's bound)", "methods_and_checks": ["r²SCAN forms and saddles in the DFT code, from a learned potential's search, with the other methods as single points on those structures, scaled to their own lattices. They're at 0 K, with one defect in a small periodic cell. Each activation energy counts from the lowest state in its own cell, so an interface that binds the mover can have a higher one than the crystal and still carry more. H, B, C, N and O were made to travel only as interstitials. Guests weren't tried inside the liner or cap. This sort missed its lab check, of activation energies along wires' interfaces. Differences between liners or caps were off by 0.39 eV, or 128% of their measured size. Real liners and caps are often amorphous, and ours are crystals."], "members": [{"member": "coincidence interface of Ir(111) with O-terminated α-quartz SiO2(0001)", "note": "For Li in place of Ir, with one Ir vacancy, at the interface: in its lowest form the two sides have sheared by 0.4 Å, which one defect couldn't do to a wide interface, so its energy depends on the cell's coverage. For Li in place of Ir, with one Ir vacancy, at the interface: the host can rebuild around it into a structure that is 0.17 eV lower in r²SCAN, at the relaxations' settings. That was set aside, so its forms here are only metastable, and a route through rebuilt ones might have a lower top. For Li as an interstitial, or on a site beside an interstitial Ir atom, at the interface: the host can rebuild around it into a structure that is 0.79 eV lower in r²SCAN, at the relaxations' settings. That was set aside, so its forms here are only metastable, and a route through rebuilt ones might have a lower top. For Li as an interstitial, or on a site beside an interstitial Ir atom, at the interface: it probably lies lower just beyond the searched zone, so it may not stay at the interface.", "r²SCAN": -2.6, "PBEsol": -2.58, "RPBE": -2.48}, {"member": "coincidence interface of Ir(111) with Ti-terminated TiN(111)", "note": "For Li in place of Ir, with one Ir vacancy, at the interface: the host can rebuild around it into a structure that is 0.96 eV lower in r²SCAN, at the relaxations' settings. That was set aside, so its forms here are only metastable, and a route through rebuilt ones might have a lower top.", "r²SCAN": -0.17, "PBEsol": -0.17, "RPBE": -0.17}], "agreement": {"margin": 0.05, "all methods": {"on_each_member's_sign": {"agree": 2, "disagree": 0}, "on_each_pair's_order": {"agree": 1, "disagree": 0}}, "PBEsol against r²SCAN": {"on_each_member's_sign": {"agree": 2, "disagree": 0}, "on_each_pair's_order": {"agree": 1, "disagree": 0}, "mean_difference": 0.01, "mean_absolute_difference_as_percent_of_the_mean_size": 0.7, "mean_absolute_difference_in_changes_between_members_as_percent_of_their_mean_size": 0.8}, "RPBE against r²SCAN": {"on_each_member's_sign": {"agree": 2, "disagree": 0}, "on_each_pair's_order": {"agree": 1, "disagree": 0}, "mean_difference": 0.06, "mean_absolute_difference_as_percent_of_the_mean_size": 4.3, "mean_absolute_difference_in_changes_between_members_as_percent_of_their_mean_size": 4.9}}}, {"quantity": "activation energy in the easiest direction less the perfect crystal's, in eV", "methods_and_checks": ["r²SCAN forms and saddles in the DFT code, from a learned potential's search, with the other methods as single points on those structures, scaled to their own lattices. They're at 0 K, with one defect in a small periodic cell. Each activation energy counts from the lowest state in its own cell, so an interface that binds the mover can have a higher one than the crystal and still carry more. H, B, C, N and O were made to travel only as interstitials. Guests weren't tried inside the liner or cap. This sort missed its lab check, of activation energies along wires' interfaces. Differences between liners or caps were off by 0.39 eV, or 128% of their measured size. Real liners and caps are often amorphous, and ours are crystals."], "members": [{"member": "coincidence interface of Ir(111) with O-terminated α-quartz SiO2(0001)", "note": "For Li in place of Ir, with one Ir vacancy, at the interface: in its lowest form the two sides have sheared by 0.4 Å, which one defect couldn't do to a wide interface, so its energy depends on the cell's coverage. For Li in place of Ir, with one Ir vacancy, at the interface: the host can rebuild around it into a structure that is 0.17 eV lower in r²SCAN, at the relaxations' settings. That was set aside, so its forms here are only metastable, and a route through rebuilt ones might have a lower top. For Li as an interstitial, or on a site beside an interstitial Ir atom, at the interface: the host can rebuild around it into a structure that is 0.79 eV lower in r²SCAN, at the relaxations' settings. That was set aside, so its forms here are only metastable, and a route through rebuilt ones might have a lower top. For Li as an interstitial, or on a site beside an interstitial Ir atom, at the interface: it probably lies lower just beyond the searched zone, so it may not stay at the interface.", "r²SCAN": -3.18, "PBEsol": -3.55, "RPBE": -2.89}, {"member": "coincidence interface of Ir(111) with Ti-terminated TiN(111)", "note": "For Li in place of Ir, with one Ir vacancy, at the interface: the host can rebuild around it into a structure that is 0.96 eV lower in r²SCAN, at the relaxations' settings. That was set aside, so its forms here are only metastable, and a route through rebuilt ones might have a lower top.", "r²SCAN": -0.27, "PBEsol": -0.28, "RPBE": -0.28}], "agreement": {"margin": 0.05, "all methods": {"on_each_member's_sign": {"agree": 2, "disagree": 0}, "on_each_pair's_order": {"agree": 1, "disagree": 0}}, "PBEsol against r²SCAN": {"on_each_member's_sign": {"agree": 2, "disagree": 0}, "on_each_pair's_order": {"agree": 1, "disagree": 0}, "mean_difference": -0.19, "mean_absolute_difference_as_percent_of_the_mean_size": 11.0, "mean_absolute_difference_in_changes_between_members_as_percent_of_their_mean_size": 12.4}, "RPBE against r²SCAN": {"on_each_member's_sign": {"agree": 2, "disagree": 0}, "on_each_pair's_order": {"agree": 1, "disagree": 0}, "mean_difference": 0.14, "mean_absolute_difference_as_percent_of_the_mean_size": 8.7, "mean_absolute_difference_in_changes_between_members_as_percent_of_their_mean_size": 10.3}}}, {"quantity": "activation energy of that mover's dilute flux in the easiest direction less the perfect crystal's, in eV (with the segregation energy counted)", "methods_and_checks": ["r²SCAN forms and saddles in the DFT code, from a learned potential's search, with the other methods as single points on those structures, scaled to their own lattices. They're at 0 K, with one defect in a small periodic cell. Each activation energy counts from the lowest state in its own cell, so an interface that binds the mover can have a higher one than the crystal and still carry more. H, B, C, N and O were made to travel only as interstitials. Guests weren't tried inside the liner or cap. This sort missed its lab check, of activation energies along wires' interfaces. Differences between liners or caps were off by 0.39 eV, or 128% of their measured size. Real liners and caps are often amorphous, and ours are crystals."], "members": [{"member": "coincidence interface of Ir(111) with O-terminated α-quartz SiO2(0001)", "note": "For Li in place of Ir, with one Ir vacancy, at the interface: in its lowest form the two sides have sheared by 0.4 Å, which one defect couldn't do to a wide interface, so its energy depends on the cell's coverage. For Li in place of Ir, with one Ir vacancy, at the interface: the host can rebuild around it into a structure that is 0.17 eV lower in r²SCAN, at the relaxations' settings. That was set aside, so its forms here are only metastable, and a route through rebuilt ones might have a lower top. For Li as an interstitial, or on a site beside an interstitial Ir atom, at the interface: the host can rebuild around it into a structure that is 0.79 eV lower in r²SCAN, at the relaxations' settings. That was set aside, so its forms here are only metastable, and a route through rebuilt ones might have a lower top. For Li as an interstitial, or on a site beside an interstitial Ir atom, at the interface: it probably lies lower just beyond the searched zone, so it may not stay at the interface.", "r²SCAN": -5.78, "PBEsol": -6.13, "RPBE": -5.37}, {"member": "coincidence interface of Ir(111) with Ti-terminated TiN(111)", "note": "For Li in place of Ir, with one Ir vacancy, at the interface: the host can rebuild around it into a structure that is 0.96 eV lower in r²SCAN, at the relaxations' settings. That was set aside, so its forms here are only metastable, and a route through rebuilt ones might have a lower top.", "r²SCAN": -0.44, "PBEsol": -0.45, "RPBE": -0.45}], "agreement": {"margin": 0.05, "all methods": {"on_each_member's_sign": {"agree": 2, "disagree": 0}, "on_each_pair's_order": {"agree": 1, "disagree": 0}}, "PBEsol against r²SCAN": {"on_each_member's_sign": {"agree": 2, "disagree": 0}, "on_each_pair's_order": {"agree": 1, "disagree": 0}, "mean_difference": -0.18, "mean_absolute_difference_as_percent_of_the_mean_size": 5.8, "mean_absolute_difference_in_changes_between_members_as_percent_of_their_mean_size": 6.4}, "RPBE against r²SCAN": {"on_each_member's_sign": {"agree": 2, "disagree": 0}, "on_each_pair's_order": {"agree": 1, "disagree": 0}, "mean_difference": 0.2, "mean_absolute_difference_as_percent_of_the_mean_size": 6.8, "mean_absolute_difference_in_changes_between_members_as_percent_of_their_mean_size": 7.9}}}]}